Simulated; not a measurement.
{"series": "Paramagnetic pairs with a vacancy of O in rock-salt MgO, at the charge +2", "what_changes": "its partner (a small v is a vacancy)", "about": "These values are gathered from the members' own records, and the series may have further members that aren't given here. A pair of members is compared in the methods that have both. The methods disagree on it if two put it in opposite orders, each by more than any stated margin, and it's otherwise too close to tell if one is within that margin. Signs are counted likewise. A percentage is null where the mean size is within the margin. Agreement between methods doesn't show that they're right.", "quantities": [{"quantity": "the principal hyperfine coupling of ²⁵Mg, for the shell and along the axis where it's largest in HSE06, in MHz", "methods_and_checks": ["These are calculated by DFT in VASP, in HSE06, a dielectric-dependent PBE0, r²SCAN and PBEsol, all at HSE06's static structure, with no spin–orbit coupling. Even in the hybrids, a small isotropic part can be off by tens of per cent or more for that reason, as each record's tests on radicals show. Each cell has one k-point. For the same spin density a coupling goes as 1/S. Against measured couplings, HSE06's median error in size was 7% for nuclei other than transition-metal guests' own, which passed our check, and 39% for those, which missed it: d³ and d⁵ ions were too small, and the d⁷ and d⁸ ions of Co, Ni and Cu too large."], "members": [{"member": "B_Mg, S = 1/2", "HSE06": -22.1, "DD-PBE0": -22.0, "r²SCAN": -21.5, "PBEsol": -22.7}, {"member": "N_O, S = 1/2", "HSE06": -8.04, "DD-PBE0": -8.83, "r²SCAN": -6.94, "PBEsol": -5.6}], "agreement": {"margin": 1.0, "all methods": {"on_each_member's_sign": {"agree": 2, "disagree": 0}, "on_each_pair's_order": {"agree": 1, "disagree": 0}}, "DD-PBE0 against HSE06": {"on_each_member's_sign": {"agree": 2, "disagree": 0}, "on_each_pair's_order": {"agree": 1, "disagree": 0}, "mean_difference": -0.345, "mean_absolute_difference_as_percent_of_the_mean_size": 3.0, "mean_absolute_difference_in_changes_between_members_as_percent_of_their_mean_size": 6.3}, "r²SCAN against HSE06": {"on_each_member's_sign": {"agree": 2, "disagree": 0}, "on_each_pair's_order": {"agree": 1, "disagree": 0}, "mean_difference": 0.85, "mean_absolute_difference_as_percent_of_the_mean_size": 5.6, "mean_absolute_difference_in_changes_between_members_as_percent_of_their_mean_size": 3.6}, "PBEsol against HSE06": {"on_each_member's_sign": {"agree": 2, "disagree": 0}, "on_each_pair's_order": {"agree": 1, "disagree": 0}, "mean_difference": 0.92, "mean_absolute_difference_as_percent_of_the_mean_size": 10.1, "mean_absolute_difference_in_changes_between_members_as_percent_of_their_mean_size": 21.6}}}, {"quantity": "the principal hyperfine coupling of ¹⁷O, for the shell and along the axis where it's largest in HSE06, in MHz", "methods_and_checks": ["These are calculated by DFT in VASP, in HSE06, a dielectric-dependent PBE0, r²SCAN and PBEsol, all at HSE06's static structure, with no spin–orbit coupling. Even in the hybrids, a small isotropic part can be off by tens of per cent or more for that reason, as each record's tests on radicals show. Each cell has one k-point. For the same spin density a coupling goes as 1/S. Against measured couplings, HSE06's median error in size was 7% for nuclei other than transition-metal guests' own, which passed our check, and 39% for those, which missed it: d³ and d⁵ ions were too small, and the d⁷ and d⁸ ions of Co, Ni and Cu too large."], "members": [{"member": "B_Mg, S = 1/2", "HSE06": -27.9, "DD-PBE0": -28.0, "r²SCAN": -29.6, "PBEsol": -27.8}, {"member": "N_O, S = 1/2", "HSE06": -14.4, "DD-PBE0": -14.2, "r²SCAN": -16.7, "PBEsol": -15.0}], "agreement": {"margin": 1.0, "all methods": {"on_each_member's_sign": {"agree": 2, "disagree": 0}, "on_each_pair's_order": {"agree": 1, "disagree": 0}}, "DD-PBE0 against HSE06": {"on_each_member's_sign": {"agree": 2, "disagree": 0}, "on_each_pair's_order": {"agree": 1, "disagree": 0}, "mean_difference": 0.05, "mean_absolute_difference_as_percent_of_the_mean_size": 0.7, "mean_absolute_difference_in_changes_between_members_as_percent_of_their_mean_size": 2.2}, "r²SCAN against HSE06": {"on_each_member's_sign": {"agree": 2, "disagree": 0}, "on_each_pair's_order": {"agree": 1, "disagree": 0}, "mean_difference": -2.0, "mean_absolute_difference_as_percent_of_the_mean_size": 9.5, "mean_absolute_difference_in_changes_between_members_as_percent_of_their_mean_size": 4.4}, "PBEsol against HSE06": {"on_each_member's_sign": {"agree": 2, "disagree": 0}, "on_each_pair's_order": {"agree": 1, "disagree": 0}, "mean_difference": -0.25, "mean_absolute_difference_as_percent_of_the_mean_size": 1.7, "mean_absolute_difference_in_changes_between_members_as_percent_of_their_mean_size": 5.2}}}]}